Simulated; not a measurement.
{"material": "P2₁/c La₂SiO₅(010) on C2/c Y₂GeO₅(20-1)", "family": "junctions of semiconductors and insulators", "design": {"substrate": "Y2GeO5", "film": "La2SiO5", "fit": 1}, "method": "One abrupt interface between two stoichiometric slabs in vacuum, at 0 K, with the film strained to the substrate. Indices are on the axes of each space group's standard setting. Each crystal was relaxed beforehand in r²SCAN+rVV10 in VASP. The learned potential PET-MAD ranked its faces and endings, and with D3 chose the arrangement, and but for magnetic metals and some other magnets set the film's thinning and inner displacements and each slab's far face, which DFT holds as they are. r²SCAN+rVV10 in our DFT code (PAW, 480 eV, dipole correction) relaxed up to 6 Å on each side of the interface, and the same atoms of each slab alone, for up to three pairs of endings. The values are those of the pair with the highest work of separation less the cost of its two cuts, which is the potential's less what the bare slabs gain in DFT. Band edges are those of the unstrained bulk crystals in HSE06, plus any spin–orbit shift from r²SCAN in VASP, lined up by the atoms' potentials in each slab's middle, and followed to the interface along any field there.", "check_against_measurements": {"summary": "The valence offsets were compared with published measurements on 103 pairs, whatever face was measured, and the conduction offsets on 40, many of them derived from measured gaps. They were 0.91 and 0.93 eV off (root mean square). Half of the valence offsets were within 0.38 eV, but 19 missed by over 1 eV, and the worst by 3.9 eV. Sorted afterwards, those with a face that is said to be made neutral by a partly filled plane, or with a warning of a field, did no better than predicting no change, and those with a gap of over 6 eV were about 1.2 eV off. The work and the dipole are unchecked. About a fifth of the library was added after this comparison: most of its magnets, ordered alloys and semimetals, every crystal of over 24 atoms, and those with Pr, Nd or a noble gas.", "properties": {"valence offset": {"bar": "missed, with a mean error in a change of 0.92 eV, against a bar of 0.35 and 1.76 for predicting no change", "least_change_taken_as_resolved": "0.95 eV"}, "conduction offset": {"bar": "missed, with a mean error in a change of 0.70 eV, against a bar of 0.35 and 1.42 for predicting no change", "least_change_taken_as_resolved": "0.95 eV"}}}, "known_limit": "Our DFT code often warns that a k-mesh, which is shifted off Γ, lacks the crystal's symmetry. For 107 bulk crystals with that warning, the HSE06 gaps were within 0.1 eV of VASP's. Its effect on the slabs is untested.", "warnings": ["Only those faces of Y₂GeO₅ that have small cells were tried, so it may have one of lower energy.", "Only those faces of La₂SiO₅ that have small cells were tried, so it may have one of lower energy.", "Nothing tests how far the two crystals would react in time, or whether this interface could be grown. Other faces, endings or oxygen contents can give very different values."], "substrate": {"formula": "Y2GeO5", "space_group": "C2/c", "lattice_lengths_A": [14.874, 6.804, 10.409], "face": "(20-1)", "cells_in_the_ending": 1, "outer_planes_before_relaxing": "O, YO at 1.2 Å, YGeO at 1.5 Å, O₂ at 1.8 Å", "on_the_relaxed_bare_face": "each element's outermost atom lies at a depth of 0.0 Å for O, 1.1 Å for Y and 1.2 Å for Ge", "hse06_gap_eV": 5.86, "r2scan_rvv10_gap_without_spin_orbit_coupling_eV": 4.73, "spin_orbit_coupling_included": true, "bare_ionisation_energy_eV": 7.55, "bare_electron_affinity_eV": 1.69}, "film": {"formula": "La2SiO5", "space_group": "P2_1/c", "lattice_lengths_A": [9.279, 7.502, 7.012], "face": "(010)", "cells_in_the_ending": 1, "outer_planes_before_relaxing": "O, La₂O₂ at 0.8 Å, SiO at 1.3 Å, O at 1.6 Å", "on_the_relaxed_bare_face": "each element's outermost atom lies at a depth of 0.0 Å for O, 0.6 Å for La and 1.1 Å for Si", "note": "The lattice lengths are the unstrained crystal's, and the bare levels the strained film's.", "hse06_gap_eV": 6.24, "r2scan_rvv10_gap_without_spin_orbit_coupling_eV": 5.07, "spin_orbit_coupling_included": true, "bare_ionisation_energy_eV": 7.2, "bare_electron_affinity_eV": 0.96}, "fit": "1 cell of La₂SiO₅(010) on 1 of Y₂GeO₅(20-1), with [001] along [010], in 61.5 Å² and 160 atoms; the film is strained by +4.2% and −4.2% in the plane and +0.4% along its normal", "values": {"valence_offset_eV": 0.46, "conduction_offset_eV": 0.84, "work_of_separation_J_per_m2": 1.88, "shortest_distance_across_A": 2.28, "interface_dipole_eV": 0.11, "alignment": "staggered (type II), with the lower conduction edge in Y₂GeO₅ and the higher valence edge in La₂SiO₅"}, "standard_errors": {}, "definitions": {"valence_offset_eV": "The film's valence edge less the substrate's.", "conduction_offset_eV": "The film's conduction edge less the substrate's.", "work_of_separation_J_per_m2": "The energy to part the interface into two relaxed slabs, with the film still strained.", "shortest_distance_across_A": "The shortest distance between an atom of the substrate and one of the film.", "interface_dipole_eV": "How far joining raises the film's levels against the substrate's, from where a common vacuum level puts them."}, "search": ["the learned potential PET-MAD, with D3's dispersion, relaxed 32 placings, and has a work of separation of 1.92 J/m² for this one", "Y₂GeO₅ ends, before relaxing and in one cell of its face, in O, YO at 1.2 Å, YGeO at 1.5 Å, O₂ at 1.8 Å", "La₂SiO₅ ends, before relaxing and in one cell of its face, in O, La₂O₂ at 0.8 Å, SiO at 1.3 Å, O at 1.6 Å"], "other_endings": [], "bonding": "shortest distance across 2.28 Å (O–Y, the film's atom first); contacts within 1.17 times their covalent radii and 0.7 Å of both atoms' shortest: O–Y 6.5 per nm² at 2.28–2.38 Å, La–O 9.8 per nm² at 2.37–2.81 Å", "structure": {"cell_A": [[6.804, 0.0, 0.0], [-3.402, 9.044, 0.0], [0.0, 0.0, 50.4]], "symbols": "O O Y O Y Ge O O O O Ge Y O Y O O O O Y O Y Ge O O O O Ge Y O Y O O O O Y O Y Ge O O O O Ge Y O Y O O O O Y O Y Ge O O O O Ge Y O Y O O O O Y O Y Ge O O O O Ge Y O Y O O O La O O La Si O O O O Si La O O La O O La O O La Si O O O O Si La O O La O O La O O La Si O O O O Si La O O La O O La O O La Si O O O O Si La O O La O O La O O La Si O O O O Si La O O La O", "substrate_atoms": 80, "positions_from_the_learned_potential_A": [[0.3, 5.42, 6.87], [-0.33, 1.49, 7.6], [1.76, 0.9, 7.97], [1.78, 3.17, 8.01], [-0.34, 3.69, 8.12], [0.66, 6.6, 8.06], [4.33, 4.53, 8.43], [-0.47, 7.99, 7.96], [3.59, 1.7, 9.01], [-0.02, 5.78, 9.53], [3.14, 3.41, 9.06], [-2.22, 6.67, 9.12], [2.24, 7.18, 8.64], [5.42, 0.47, 9.18], [-2.59, 8.91, 9.58], [-0.85, 2.58, 10.09], [2.55, 3.97, 10.6], [4.05, 6.58, 11.16], [1.68, 5.99, 11.32], [2.0, 8.64, 11.46], [-2.54, 8.83, 11.79], [-0.63, 2.99, 11.75], [2.87, 0.81, 11.96], [0.08, 4.54, 12.13], [0.01, 7.14, 12.41], [0.49, 1.87, 12.47], [0.65, 8.76, 12.62], [2.51, 2.92, 12.63], [4.77, 3.1, 12.82], [-1.75, 5.7, 12.95], [2.73, 5.16, 13.17], [-2.35, 7.79, 13.75], [4.46, 0.21, 14.23], [2.73, 2.84, 14.81], [5.05, 2.3, 15.03], [4.77, 4.9, 15.16], [2.51, 5.08, 15.35], [-2.75, 8.29, 15.36], [0.49, 6.13, 15.51], [0.01, 0.86, 15.57], [-0.01, 3.41, 16.04], [2.91, 7.19, 16.1], [-0.65, 5.03, 16.25], [0.89, 8.24, 16.26], [-1.37, 8.42, 16.46], [1.75, 1.97, 16.58], [4.07, 1.44, 16.8], [2.35, 4.07, 17.38], [-1.05, 5.52, 17.86], [0.67, 8.16, 18.45], [-1.65, 7.62, 18.67], [2.03, 1.17, 18.79], [4.29, 1.35, 18.98], [2.75, 4.56, 18.99], [-0.49, 2.41, 19.14], [3.42, 6.15, 19.27], [3.4, 8.73, 19.65], [3.89, 3.46, 19.72], [0.64, 1.29, 19.88], [-0.93, 4.54, 19.92], [1.34, 4.67, 20.08], [1.66, 7.28, 20.21], [-0.65, 6.79, 20.45], [4.46, 0.31, 20.98], [1.03, 1.72, 21.52], [-0.78, 4.55, 22.19], [1.62, 3.88, 22.24], [1.42, 6.38, 22.46], [-0.84, 6.75, 22.65], [3.99, 1.01, 22.47], [3.86, 7.55, 22.81], [3.53, 2.67, 22.53], [3.13, 4.87, 23.9], [-0.56, 9.01, 23.28], [2.69, 6.57, 23.69], [0.7, 0.68, 23.6], [5.31, 1.03, 23.66], [5.18, 3.41, 23.96], [0.63, 2.88, 23.91], [2.24, 7.29, 25.18], [-2.83, 8.76, 43.53], [3.12, 6.92, 42.34], [0.19, 2.4, 42.85], [2.88, 4.6, 42.69], [4.93, 3.63, 42.91], [0.47, 0.87, 42.43], [-1.53, 5.91, 42.97], [0.71, 7.05, 42.06], [6.11, 0.32, 41.4], [1.76, 0.99, 41.39], [-0.64, 6.27, 41.65], [1.74, 3.43, 41.11], [4.1, 2.56, 41.03], [-0.45, 4.75, 40.99], [3.88, 0.05, 40.72], [-1.51, 7.25, 40.67], [2.31, 7.23, 39.86], [0.53, 0.09, 39.23], [2.88, 4.65, 39.13], [0.62, 2.54, 39.09], [5.19, 3.44, 39.13], [2.62, 6.2, 38.68], [5.18, 0.93, 38.67], [2.83, 0.08, 38.4], [3.85, 6.81, 37.81], [1.43, 6.13, 37.55], [4.03, 0.8, 37.52], [1.47, 3.61, 37.17], [-0.78, 4.52, 37.15], [3.75, 2.35, 37.11], [-0.73, 7.0, 36.96], [0.93, 8.89, 36.26], [-2.47, 8.89, 36.18], [2.67, 7.0, 35.48], [0.35, 2.35, 35.34], [2.62, 4.51, 35.3], [4.88, 3.61, 35.28], [0.63, 0.8, 34.92], [-1.97, 6.12, 34.89], [0.44, 6.81, 34.63], [6.2, 0.18, 34.05], [1.81, 0.87, 33.78], [-0.79, 6.2, 33.75], [1.77, 3.38, 33.4], [4.02, 2.48, 33.38], [-0.5, 4.64, 33.33], [0.57, 9.04, 33.19], [-1.09, 7.15, 32.5], [2.31, 7.15, 32.41], [-2.83, 9.04, 31.72], [2.9, 4.64, 31.57], [0.62, 2.48, 31.53], [5.17, 3.38, 31.51], [2.62, 6.2, 31.16], [5.21, 0.86, 31.12], [2.8, 0.18, 30.86], [3.81, 6.91, 30.28], [1.43, 6.08, 30.03], [4.04, 0.75, 29.98], [1.51, 3.61, 29.6], [-0.78, 4.43, 29.57], [3.78, 2.3, 29.54], [-0.73, 6.95, 29.39], [0.94, 8.74, 28.83], [-2.22, 8.77, 28.19], [2.7, 7.04, 27.86], [0.6, 2.38, 27.71], [2.69, 4.49, 27.79], [4.92, 3.48, 27.69], [0.63, 0.83, 27.15], [-1.98, 6.01, 27.31], [0.43, 6.68, 27.15], [5.92, 0.45, 26.76], [1.54, 0.92, 25.77], [-0.76, 6.07, 26.23], [1.84, 3.54, 25.82], [3.97, 2.56, 25.71], [-0.55, 4.51, 25.78], [3.93, 0.01, 25.69], [-0.94, 6.97, 24.92]], "relaxed_positions_A": [[0.3, 5.42, 6.87], [-0.33, 1.49, 7.6], [1.76, 0.9, 7.97], [1.78, 3.17, 8.01], [-0.34, 3.69, 8.12], [0.66, 6.6, 8.06], [4.33, 4.53, 8.43], [-0.47, 7.99, 7.96], [3.59, 1.7, 9.01], [-0.02, 5.78, 9.53], [3.14, 3.41, 9.06], [-2.22, 6.67, 9.12], [2.24, 7.18, 8.64], [5.42, 0.47, 9.18], [-2.59, 8.91, 9.58], [-0.85, 2.58, 10.09], [2.55, 3.97, 10.6], [4.05, 6.58, 11.16], [1.68, 5.99, 11.32], [2.0, 8.64, 11.46], [-2.54, 8.83, 11.79], [-0.63, 2.99, 11.75], [2.87, 0.81, 11.96], [0.08, 4.54, 12.13], [0.01, 7.14, 12.41], [0.49, 1.87, 12.47], [0.65, 8.76, 12.62], [2.51, 2.92, 12.63], [4.77, 3.1, 12.82], [-1.75, 5.7, 12.95], [2.73, 5.16, 13.17], [-2.35, 7.79, 13.75], [4.46, 0.21, 14.23], [2.73, 2.84, 14.81], [5.05, 2.3, 15.03], [4.77, 4.9, 15.16], [2.51, 5.08, 15.35], [-2.75, 8.29, 15.36], [0.49, 6.13, 15.51], [0.01, 0.86, 15.57], [-0.01, 3.41, 16.04], [2.91, 7.19, 16.1], [-0.65, 5.03, 16.25], [0.89, 8.24, 16.26], [-1.37, 8.42, 16.46], [1.75, 1.97, 16.58], [4.07, 1.44, 16.8], [2.35, 4.07, 17.38], [-1.05, 5.52, 17.86], [0.67, 8.16, 18.45], [-1.65, 7.62, 18.67], [2.03, 1.17, 18.79], [4.29, 1.35, 18.98], [2.75, 4.56, 18.99], [-0.49, 2.41, 19.14], [3.41, 6.16, 19.25], [3.4, 8.73, 19.63], [3.9, 3.46, 19.7], [0.64, 1.29, 19.88], [-0.93, 4.54, 19.93], [1.35, 4.67, 20.08], [1.66, 7.28, 20.22], [-0.65, 6.78, 20.43], [4.43, 0.31, 20.97], [1.0, 1.7, 21.53], [-0.78, 4.56, 22.19], [1.59, 3.86, 22.25], [1.4, 6.39, 22.45], [-0.85, 6.76, 22.63], [3.96, 1.01, 22.46], [3.85, 7.54, 22.73], [3.52, 2.68, 22.5], [3.1, 4.88, 23.9], [-0.58, 9.02, 23.27], [2.7, 6.59, 23.66], [0.67, 0.63, 23.66], [5.29, 1.05, 23.64], [5.18, 3.41, 23.96], [0.62, 2.85, 23.91], [2.32, 7.41, 25.11], [-2.82, 8.78, 43.52], [3.13, 6.94, 42.34], [0.2, 2.42, 42.84], [2.9, 4.61, 42.68], [4.95, 3.64, 42.9], [0.49, 0.88, 42.43], [-1.51, 5.93, 42.96], [0.73, 7.07, 42.05], [6.13, 0.33, 41.39], [1.78, 1.0, 41.38], [-0.62, 6.28, 41.64], [1.76, 3.45, 41.1], [4.12, 2.58, 41.02], [-0.43, 4.76, 40.98], [3.89, 0.06, 40.71], [-1.5, 7.26, 40.66], [2.33, 7.24, 39.85], [0.55, 0.1, 39.22], [2.9, 4.66, 39.12], [0.63, 2.55, 39.08], [5.21, 3.46, 39.12], [2.64, 6.21, 38.67], [5.2, 0.94, 38.66], [2.84, 0.09, 38.39], [3.86, 6.82, 37.81], [1.45, 6.14, 37.54], [4.05, 0.81, 37.51], [1.49, 3.63, 37.16], [-0.76, 4.53, 37.14], [3.76, 2.37, 37.1], [-0.72, 7.01, 36.95], [0.95, 8.91, 36.25], [-2.45, 8.9, 36.17], [2.68, 7.02, 35.48], [0.36, 2.36, 35.33], [2.64, 4.52, 35.29], [4.89, 3.63, 35.27], [0.65, 0.81, 34.92], [-1.96, 6.14, 34.88], [0.46, 6.82, 34.62], [6.22, 0.2, 34.04], [1.83, 0.88, 33.77], [-0.77, 6.21, 33.74], [1.78, 3.39, 33.39], [4.04, 2.49, 33.37], [-0.48, 4.66, 33.33], [0.59, 9.05, 33.19], [-1.08, 7.16, 32.49], [2.33, 7.16, 32.41], [-2.81, 9.05, 31.71], [2.92, 4.66, 31.57], [0.64, 2.49, 31.53], [5.19, 3.39, 31.5], [2.63, 6.21, 31.15], [5.23, 0.88, 31.12], [2.81, 0.19, 30.85], [3.83, 6.92, 30.26], [1.46, 6.09, 30.0], [4.05, 0.77, 29.98], [1.54, 3.63, 29.61], [-0.76, 4.45, 29.57], [3.79, 2.32, 29.52], [-0.71, 6.97, 29.39], [0.94, 8.75, 28.81], [-2.24, 8.78, 28.21], [2.71, 7.05, 27.87], [0.6, 2.4, 27.73], [2.69, 4.51, 27.75], [4.94, 3.51, 27.69], [0.63, 0.85, 27.17], [-1.95, 6.02, 27.31], [0.46, 6.74, 27.08], [5.92, 0.49, 26.75], [1.56, 0.93, 25.8], [-0.76, 6.09, 26.21], [1.83, 3.53, 25.82], [3.98, 2.57, 25.71], [-0.54, 4.53, 25.76], [3.94, 0.03, 25.68], [-0.97, 6.99, 24.89]], "largest_force_eV_per_A": 0.014}, "run_times": ["structure search with the learned potential PET-MAD and D3 (160 atoms): 410 s on 16 vCPUs (AMD EPYC).", "r²SCAN+rVV10 potentials and edges of a bulk crystal in our DFT code, 2 runs (32 atoms): 19 to 24 s each on 16 vCPUs (Intel Xeon).", "HSE06 band edges of a bulk crystal in our DFT code, 2 runs (32 atoms): 8 to 12 s each on 60 vCPUs (AMD EPYC).", "r²SCAN+rVV10 relaxation of a slab in our DFT code, 3 runs (80 to 160 atoms): 80 to 527 s each on 16 vCPUs (AMD EPYC, Intel Xeon).", "r²SCAN+rVV10 single point of a slab in our DFT code, 3 runs (80 to 160 atoms): 64 to 289 s each on 16 vCPUs (AMD EPYC, Intel Xeon)."]}